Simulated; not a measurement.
{"formula": "Y2NiSi3", "space_group": "P6/mmm", "property": "Bader charges", "method": {"name": "r²SCAN, with Bader's analysis of the density", "program": "our DFT code", "known_error": "In our tests on over 100 crystals, our DFT code's and VASP's mean charges of an element differed by 0.01 e in the median, and by about 0.3 e at most, in perchlorates, where our DFT code's match a calculation with all the electrons."}, "notes": ["Sites are numbered by element in the order of the structure's list, and are given only where an element's atoms differ by 0.05 e or more.", "A Bader charge is not an oxidation state: in a salt it's usually smaller, and in an alloy it also counts how the atoms share the space.", "Our own script averages the atoms' charges, and gives any maximum of the density on a bond between two like atoms of a non-metal or metalloid to those atoms.", "Electrons between the atoms, as in an electride, count as an atom's unless the density has a maximum there."], "structure": {"cell": {"a": 7.912, "c": 4.083}, "sites": [["Y", "1a", 0, 0, 0], ["Y", "3f", 0.5, 0, 0], ["Ni", "2d", "1/3", "2/3", 0.5], ["Si", "6m", 0.1716, 0.3432, 0.5]], "relaxed_in": "r²SCAN", "starting_structure": "a guess, made by putting other elements into another crystal's structure, and relaxing or resizing it with learned potentials"}, "values": {"mean_charges_e": {"Y": 1.69, "Ni": -1.04, "Si": -0.78}, "charges_of_unlike_sites_e": {"Y1": 1.64, "Y2": 1.71}, "mean_basin_volumes_Å3": {"Y": 15.4, "Ni": 18.1, "Si": 20.6}}, "ground_state": {"method": "r²SCAN", "program": "our DFT code", "energy_above_hull_meV_per_atom": 0, "magnetic_order": "none"}, "run_times": {"this_property": ["Our DFT code, r²SCAN single point with Bader charges (12 atoms, 588 k-points): 27 s on 4 vCPUs (AMD EPYC)."]}}